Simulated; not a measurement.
{"capacitor": "A film of polar (Pca2₁) Hf₀.₅Zr₀.₅O₂ (111), 6 cation planes thick, at the polar bulk's lattice, between Ir(111) electrodes, polarised upwards, with one O vacancy in the outermost layer at the top face", "model": "It's a periodic stack at 0 K, which starts as one domain with abrupt, coherent interfaces, though the search may move their outermost anions. One slab of the electrode joins the film's top to the next image's bottom, which shorts the capacitor. The cell's area is 45.3 Å², each plane has 4 of the film's cations, and the electrodes are strained onto it. The alloy is one ordered arrangement, with the same composition in every layer, so its gap can differ from a random alloy's. Unless a change is named, the film starts stoichiometric, with each face ending in a whole plane of O, one for each outermost cation. Its polar axis is at about 55° to its normal. Polarisation is counted from the cubic fluorite's, with every O kept between its two planes of cations.", "method": "Plane-wave PAW DFT in VASP 6.6.1 at 520 eV, with 4 irreducible k-points, Gaussian smearing of 0.15 eV and no spin. For each face the learned potential PET-MAD proposed structures, from a basin-hopping search of the registry and the outermost atoms' places, at one orientation of the electrode. Where it found several low ones, they were ranked by three DFT steps each, in a film of 4 cation planes whose middle was held as in the bulk. The whole stack's atoms and its third cell vector were then relaxed in r²SCAN+rVV10, with PET-MAD proposing the steps. Every other method is a single point on that structure. In that relaxed stack PET-MAD tried 8 anions to take. After three DFT steps its best starts had 0.00 eV, 0.04 eV and 0.00 eV (from the unrelaxed site) over the one that was relaxed in r²SCAN+rVV10, as a neutral cell. The defect repeats every 45 Å² (2.2×10¹⁴ cm⁻²), with its nearest image 7.1 Å away. A defect can trade electrons with the electrodes, and a charged one is then a sheet of charge, which can cost more than a dilute one would. The O goes to O₂ at 0 K, with no zero-point energy or correction of the molecule's binding. Where atoms took each other's sites, the defect is given where it ended. The emptied site is carried with the cation planes beside it. The bands' shifts are those of the electrostatic potential at the cations. A barrier is the distance from the Fermi level to the film's band edge, extrapolated to its outermost cations along the straight line of the electrostatic potential at its middle's atoms, whose slope is the field. In a polar (001) fluorite that line is fitted with a tail from each face, which falls to 31% a plane, so its field is the one that the middle would have without the faces' distortions. r²SCAN+rVV10's edges are those of a crystal that repeats the film's middle, on a Γ-centred mesh and without spin–orbit coupling. A layer's offset is null where it lacks a fifth or more of the bulk's anions. The outermost layer has the O on both sides of the outermost cations.", "known_errors": "These energies have no measured values to be checked against. Faces of nearly the same energy can have very different barriers, and the search can miss a lower one. Between HfO₂, Hf₀.₅Zr₀.₅O₂ and ZrO₂ on one electrode, beyond the usual shift between those films, 30% of the barriers differed by over 0.25 eV (14% of their mean), and the worst by 2.5 eV, which can reverse the change on switching. So such a difference may come from the face that was found, and not from the film or electrode.", "numerical_checks": "The relaxation took 4 DFT points, and left a largest force of 0.010 eV/Å. A single point with spin ended with no moment over 0.05 µB.", "the_film's_bulk": {"lattice": "stress-free", "atoms_in_its_cell": 12, "that_cell's_r²SCAN+rVV10_edges_A": [5.245, 5.035, 5.057], "angles_deg": [90.0, 90.0, 90.0], "gaps_eV": {"r²SCAN+rVV10": 4.59, "PBEsol": 4.03, "LDA": 3.97, "RPBE": 4.14, "TASK": 5.33, "HSE06": 5.75}, "the_polar_phase's_r²SCAN+rVV10_polarisation_across_the_film_uC_per_cm2": 31.9, "its_PBEsol_optical_permittivity": 5.31}, "the_electrodes": {"crystal": "fcc Ir", "face": "Ir(111)", "r²SCAN+rVV10_bulk_a_b_c_A": [3.847, 3.847, 3.847], "principal_strains_to_fit_the_film_percent": [1.8, -0.8], "atomic_planes": 5, "atoms_in_its_first_plane": {"Ir": 7}}, "energy_to_make_it_eV": {"r²SCAN+rVV10": 3.41, "PBEsol": 3.13, "LDA": 3.58, "RPBE": 2.69, "the_methods_agree_in_sign": "yes", "PBEsol_on_a_finer_k-mesh": 3.13}, "without_the_defect": {"outcome": "It stays polar, with 106% of the bulk's polarisation across its middle.", "r²SCAN+rVV10_barriers_at_the_bottom_and_top_eV": {"for_electrons": [2.14, 2.28], "for_holes": [2.43, 2.29]}, "r²SCAN+rVV10_upward_field_MV_per_cm": 1.0}, "r²SCAN+rVV10_surroundings": {"the_emptied_site": {"height_above_the_bottom_cation_plane_A": 15.46, "its_nearest_atoms_before_A": "Ir 2.03; Hf 2.11; Hf 2.14; Zr 2.18; O 2.48; O 2.51; O 2.53; O 2.66", "and_after_A": "Ir 1.62; Hf 2.13; Hf 2.14; Zr 2.19; O 2.36; O 2.40; O 2.45; O 2.63"}, "electrons_that_the_electrode's_own_atoms_gain_at_the_bottom_and_top_by_Bader": [-0.01, 0.92], "cation_planes_from_the_bottom": {"height_A": [0.0, 2.95, 5.9, 8.85, 11.8, 14.7], "cations'_offset_above_their_layer's_anions_A": [0.13, 0.18, 0.18, 0.17, 0.18, 0.27], "that_offset_in_the_bulk_A": [0.17, 0.17, 0.17, 0.17, 0.17, 0.17], "states_at_the_Fermi_level_per_eV_and_cation": [0.05, 0.0029, 0.00017, 0.00025, 0.0043, 0.085], "cations'_mean_Bader_charge_e": [2.6, 2.67, 2.67, 2.67, 2.67, 2.47], "that_offset_without_the_defect_A": [0.13, 0.18, 0.18, 0.18, 0.17, 0.24], "the_defect's_shift_of_the_bands_against_the_Fermi_level_eV": [-0.01, -0.02, -0.02, -0.02, -0.06, 0.09]}}, "r²SCAN+rVV10_structure": {"formula": "O47Hf12Zr12Ir35", "cell_A": [[-3.486, 6.227, 0.0], [-7.27, 0.0, 0.0], [-3.075, -1.583, 29.064]], "only_these_atoms_are_printed": "those within 4.5 Å of the defect", "the_emptied_site_x_y_z_A": [-5.02, 3.39, 15.46], "atoms_x_y_z_A": "O -5.19 1.30 11.61; Hf -3.26 2.15 11.62; Zr -7.01 2.21 11.74; Hf -4.86 5.45 11.97; O -6.58 4.22 12.37; O -10.18 5.40 12.75; O -4.03 2.89 13.38; O -7.59 6.06 13.75; O -6.56 2.26 13.93; O -5.00 5.40 14.16; O -8.61 3.62 14.20; Hf -6.75 4.31 14.61; Zr -3.16 4.26 14.71; Hf -4.85 1.41 14.71; Zr -1.01 1.26 14.76; O -6.43 0.12 15.23; O -2.92 1.80 15.29; Ir -5.28 3.27 17.06; Ir -5.91 0.55 17.26; Ir -7.31 5.00 17.29; Ir -3.22 1.49 17.31; Ir -7.88 2.39 17.33; Ir -4.71 5.89 17.35; Ir -2.67 4.14 17.40; Ir -6.34 2.06 19.47; Ir -3.76 2.95 19.50; Ir -5.78 4.72 19.52"}, "run_times": ["r²SCAN+rVV10 relaxation of the film's bulk crystal in VASP (12 atoms): 830 s on 32 vCPUs (AMD EPYC).", "r²SCAN+rVV10, PBEsol, LDA, RPBE, TASK band edges of the film's bulk crystal in VASP (12 atoms): 117 s on 32 vCPUs (AMD EPYC).", "HSE06 band edges of the film's bulk crystal in VASP (12 atoms): 3,415 s on 32 vCPUs (AMD EPYC).", "r²SCAN+rVV10 Berry phases and PBEsol optical permittivity of the film's bulk crystal in VASP (12 atoms): 938 s on 32 vCPUs (AMD EPYC).", "r²SCAN+rVV10 relaxation of an electrode's bulk crystal in VASP (4 atoms): 359 s on 16 vCPUs (AMD EPYC).", "r²SCAN+rVV10 relaxation and single points of a molecule in VASP (2 atoms): 313 s on 16 vCPUs (AMD EPYC).", "search for an interface's structure with the learned potential PET-MAD, 2 runs (71 atoms): 267 to 488 s each on 32 vCPUs (AMD EPYC, Intel Xeon).", "first relaxation of a capacitor with the learned potential PET-MAD, 5 runs (83 to 107 atoms): 11 to 18 s each on 8 vCPUs (AMD EPYC, Intel Xeon).", "r²SCAN+rVV10 relaxation of a capacitor in VASP, with steps from PET-MAD, 8 runs (83 to 107 atoms): 1,301 to 2,638 s each on 32 vCPUs (AMD EPYC, Intel Xeon).", "search for a defect's site with the learned potential PET-MAD, 2 runs (107 atoms): 90 to 117 s each on 32 vCPUs (AMD EPYC).", "r²SCAN+rVV10 single point of a capacitor in VASP, with Bader charges by critic2, 2 runs (106 to 107 atoms): 855 to 960 s each on 32 vCPUs (AMD EPYC).", "PBEsol, LDA, RPBE single points of a capacitor in VASP, 2 runs (106 to 107 atoms): 667 to 873 s each on 32 vCPUs (AMD EPYC).", "PBEsol single point of a capacitor in VASP, 2 runs (106 to 107 atoms): 824 to 901 s each on 32 vCPUs (AMD EPYC).", "r²SCAN+rVV10 single point of a capacitor with spin in VASP, 2 runs (106 to 107 atoms): 1,402 to 2,099 s each on 32 vCPUs (Intel Xeon).", "TASK single point of a capacitor in VASP (107 atoms): 919 s on 32 vCPUs (AMD EPYC).", "r²SCAN+rVV10 band edges and Berry phase of a crystal that repeats the film's middle in VASP (12 atoms): 64 s on 32 vCPUs (Intel Xeon)."]}